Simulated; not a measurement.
{"formula": "Hf2Ir5Pt", "space_group": "Pbam", "property": "plasma frequency and Fermi velocity", "method": {"name": "r²SCAN", "program": "The DFT code and BoltzTraP2 26.3.1", "known_error": "In our tests on 28 metals, its plasma frequencies missed the measured ones by 13% in the median and were mostly too high, most of all in the magnets Fe and FeSn, at 1.7 and 2.6 times the measured."}, "notes": ["BoltzTraP2 interpolated the bands from 2580 irreducible k-points. The sums over the Fermi surface are at 300 K, without spin–orbit coupling. The plasma frequency is Drude's, unscreened. All electrons are taken to have one mean free path λ, which isn't calculated. Correlations that make electrons heavier are left out."], "structure": {"cell": {"a": 5.579, "b": 11.167, "c": 3.957}, "sites": [["Hf", "4g", 0.2456, 0.1267, 0], ["Ir", "2b", 0, 0, 0.5], ["Ir", "4g", 0.2493, 0.3741, 0], ["Ir", "4h", 0.0023, 0.7516, 0.5], ["Pt", "2d", 0, 0.5, 0.5]], "relaxed_in": "r²SCAN", "starting_structure": "a guess, made by putting other elements into another crystal's structure, and relaxing or resizing it with learned potentials"}, "values": {"plasma_frequency_eV": 4.63, "rms_fermi_velocity_1e5_m_per_s": 5.06, "resistivity_times_mean_free_path_1e-16_ohm_m2": 12.5, "lowest_plasma_frequency_eV": 4.11, "highest_plasma_frequency_eV": 5.08, "resistivity_times_mean_free_path_along_best_axis_1e-16_ohm_m2": 10.3, "resistivity_times_mean_free_path_along_worst_axis_1e-16_ohm_m2": 15.7}, "ground_state": {"method": "r²SCAN", "program": "dft", "energy_above_hull_meV_per_atom": 0, "magnetic_order": "none"}, "notes_on_the_results": {"notes": ["The plasma frequency is 5.08 eV along c, 4.65 along a and 4.11 along b, with a root mean square of 4.63. On their own k-mesh, these sums have 0.49 states per eV and atom at the Fermi level.", "The resistivity times λ is 10.3 × 10⁻¹⁶ Ω m² along c, 12.6 along a and 15.7 along b, with a harmonic mean of 12.5."]}, "run_times": {"this_property": ["r²SCAN single point with band energies, 13 runs (16 atoms, 180 k-points): from 15 s (bands at 64 k-points) to 54 s (bands at 320 k-points) on 16 vCPUs (AMD EPYC), summing to 8.6 min.", "BoltzTraP2, band interpolation and Boltzmann transport, 5 runs (16 atoms): from 6 s (14 bands, 64 irreducible k-points) to 54 s (16 bands, 2,580 irreducible k-points) on 4 vCPUs (AMD EPYC), summing to 89 s.", "Together these used 2.4 vCPU-hours."]}}